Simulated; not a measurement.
{"property": "how strain changes a point defect's energies", "host": "bixbyite In2O3", "formula": "In2O3", "defect": "Ge on a site of In", "symbol": "Ge_In", "method": "Plane-wave PAW DFT, in a supercell of 160 sites with one k-point away from Γ, Gaussian smearing of 0.01 eV and no symmetry, at 0 K and without vibrations, dispersion or spin–orbit coupling. Each charge starts from its own lowest site, structure and spin, which a search of many sites, rebonded shapes and random moves had found in r²SCAN and HSE06, without strain and with an older build. HSE06 relaxed the atoms to 0.005 eV/Å without strain, and to 0.01 at each strain of the series. DD-r²SCAN and r²SCAN each moved the atoms again, without strain. Each method has its own lattice and elastic constants, and its cutoff's middle is 510 eV in HSE06, 570 eV in DD-r²SCAN and 570 eV in r²SCAN. DD-r²SCAN is a dielectric-dependent global hybrid on r²SCAN, whose 23.2% of exact exchange is the inverse of r²SCAN's optical permittivity. Each relaxed cell was searched for lower electronic states. A strained one starts from the unstrained structure and magnetic order, so another form may come lower under strain. Dipoles come from the stress less the perfect supercell's, averaged over the defect's own symmetry. Charged formation energies have Kumagai and Oba's correction, with r²SCAN's static permittivity and its slope in the strain. Their dipoles take the band edge's own slope, in place of the program's estimated offset.", "known_error": "Against measurements, and as a share of their mean size, HSE06 missed the volumes of 12 dopants in Si, Ge, GaAs and diamond by 20% on average, the pressure shifts of 16 levels in Si, Ge, GaAs and InP by 19%, and the traceless dipoles of 6 defects in Si and diamond by 26%, with every clear sign right. Most of those levels' shifts are largely the band's own. No other host was checked, and so no oxide or nitride.", "definitions": "Strain and stress are positive in tension. The conventional cell's a lies along x and its b in the plane of x and y, and tensors are listed as xx, yy, zz, yz, xz and xy. The elastic dipole is minus the formation energy's slope in the strain, with the atoms' chemical potentials fixed. The relaxation volume is that energy's slope in the pressure, where 1 Å³ is 6.24 meV/GPa. It's the crystal's change of volume at a fixed number of sites. An atom's listed neighbours are only its nearest, and may leave out bonds that are over about a tenth longer. A charged defect's values depend on where its electrons go, and have the Fermi level tied to the valence band's top unless they name the conduction band. Where a strain splits either edge, dipoles and slopes take its mean, while the series takes the highest valence state and the lowest conduction one. Under biaxial strain the crystal is a film on the named plane with a free face, and under uniaxial stress a bar along the named direction with free sides, both by linear elasticity. Slopes are for the printed orientation under each equivalent plane or direction. The series takes at each sign the one that lowers the energy most, as if the defect could turn. The values hold only for the printed form and its copies under the host's symmetry. Any form on an unlike site or along an unlike bond wasn't strained, though it can lie close in energy and have slopes of the other sign.", "notes": [], "host_crystal": {"space_group": "Ia-3", "a_b_c_Å": {"HSE06": [10.139, 10.139, 10.139], "DD-r²SCAN": [10.079, 10.079, 10.079], "r²SCAN": [10.157, 10.157, 10.157]}, "volume_per_atom_Å3": {"HSE06": 13.03, "DD-r²SCAN": 12.8, "r²SCAN": 13.1}, "bulk_modulus_GPa": {"HSE06": 171, "DD-r²SCAN": 186, "r²SCAN": 169}, "elastic_constants_in_HSE06_GPa": {"C11": 260, "C12": 127, "C44": 67}, "band_gap_eV": {"HSE06": 2.64, "DD-r²SCAN": 3.67, "r²SCAN": 1.67}, "gap_under_pressure_meV_per_GPa": {"HSE06": 37.1, "DD-r²SCAN": 35.6, "r²SCAN": 33.7}, "dipole_to_add_per_unit_charge_for_the_conduction_band_in_HSE06_eV": [6.3, 6.3, 6.3, 0.0, 0.0, 0.0]}, "states": [{"charge": 1, "net_spin_μB": 0, "structure_in_HSE06": {"point_group_within_0.1_Å": "-3", "in_words": "One Ge has 6 O at 1.95 Å, and lies on a site of In, which in the perfect crystal has 6 neighbours at a mean 2.18 Å.", "nearest_atoms_Å": ["Ge 0.00 0.00 0.00", "O 0.79 -1.25 -1.27", "O 1.25 1.27 -0.79", "O -1.25 -1.27 0.79", "O 1.27 -0.79 1.25", "O -1.27 0.79 -1.25", "O -0.79 1.25 1.27"]}, "Bader_charges_and_volumes_in_HSE06": "Ge +2.52 e and 6.7 Å³; the perfect host's In +1.97 e and 12.1 Å³; the perfect host's O -1.32 e and 13.6 Å³", "elastic_dipole_eV": {"HSE06": [-11.1, -11.1, -11.1, 1.5, 1.5, 1.5], "DD-r²SCAN": [-12.1, -12.1, -12.1, 1.4, 1.4, 1.4], "r²SCAN": [-10.8, -10.8, -10.8, 1.3, 1.3, 1.3]}, "relaxation_volume_Å3": {"HSE06": -10.4, "DD-r²SCAN": -10.4, "r²SCAN": -10.2}, "relaxation_volume_with_the_Fermi_level_at_the_conduction_band_Å3": {"HSE06": -4.5, "DD-r²SCAN": -4.7, "r²SCAN": -4.8}, "slopes_of_the_formation_energy": {"meV_per_%_of_biaxial_strain": {"(0 0 1), (0 1 0), (1 0 0)": {"HSE06": 114, "DD-r²SCAN": 120, "r²SCAN": 108}}, "meV_per_%_of_strain_under_uniaxial_stress": {"[1 1 0], [1 0 1], [0 1 1]": {"HSE06": 19, "DD-r²SCAN": 23, "r²SCAN": 19}, "[1 -1 0], [1 0 -1], [0 1 -1]": {"HSE06": 58, "DD-r²SCAN": 60, "r²SCAN": 54}}}}], "agreement_of_the_methods": "Each of the defect's volumes and slopes has 3 methods. Of the 5 that aren't close to zero, they agree on every sign, and their range is a median 10% of the largest size.", "series_in_HSE06": {"hydrostatic_pressure": {"volume_change_%": [-1.5, 0.0, 1.5], "pressure_GPa": [2.66, 0.0, -2.47], "band_gap_eV": [2.734, 2.637, 2.543], "charge_+1": {"change_in_formation_energy_meV": [-170, 0, 161], "the_same_at_the_conduction_band_meV": [-73, 0, 67], "mean_distance_from_Ge_to_its_6_nearest_O_Å": [1.941, 1.95, 1.958]}}, "biaxial_strain_on_(0 0 1)_unless_another_is_named": {"strain_%": [-2.0, -1.0, 0.0, 1.0, 2.0], "stress_GPa": [-5.54, -2.7, 0.0, 2.56, 4.99], "volume_change_per_unit_strain": 1.02, "band_gap_eV": [2.72, 2.685, 2.637, 2.558, 2.467], "rise_of_the_valence_top_beyond_its_mean_slope_meV": [38, 15, 0, 13, 33], "charge_+1": {"change_in_formation_energy_meV": [-192, -99, 0, 124, 252], "the_same_at_the_conduction_band_meV": [-110, -51, 0, 45, 82], "mean_distance_from_Ge_to_its_6_nearest_O_Å": [1.939, 1.944, 1.95, 1.956, 1.962]}}, "uniaxial_stress_along_[1 1 0]_unless_another_is_named": {"strain_%": [-1.0, 0.0, 1.0], "stress_GPa": [-1.81, 0.0, 1.74], "volume_change_per_unit_strain": 0.35, "band_gap_eV": [2.654, 2.637, 2.612], "rise_of_the_valence_top_beyond_its_mean_slope_meV": [5, 0, 3], "charge_+1": {"direction": ["[1 -1 0]", null, "[1 1 0]"], "change_in_formation_energy_meV": [-52, 0, 21], "the_same_at_the_conduction_band_meV": [-36, 0, -5], "mean_distance_from_Ge_to_its_6_nearest_O_Å": [1.948, 1.95, 1.952]}}}, "run_times": ["HSE06 relaxation and search for lower states of the perfect supercell, in the DFT code (160 atoms): 33 s on one H200.", "HSE06 relaxation and search for lower states, in the DFT code (160 atoms): 35 s on one H200.", "HSE06 relaxations and searches for lower states under strain of the perfect supercell, in the DFT code (160 atoms): 53 s on one H100.", "HSE06 relaxations and searches for lower states under strain of the perfect supercell, in the DFT code, 3 runs (160 atoms): 62 to 116 s each on one H200.", "HSE06 relaxations and searches for lower states under strain, in the DFT code (160 atoms): 218 s on one H200.", "DD-r²SCAN relaxation and search for lower states of the perfect supercell, in the DFT code (160 atoms): 50 s on one H100.", "DD-r²SCAN relaxation and search for lower states, in the DFT code (160 atoms): 44 s on one H200.", "r²SCAN relaxation and search for lower states of the perfect supercell, in the DFT code (160 atoms): 91 s on 16 vCPUs (AMD EPYC).", "r²SCAN relaxation and search for lower states, in the DFT code (160 atoms): 94 s on 16 vCPUs (AMD EPYC)."]}